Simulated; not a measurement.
{"series": "The size of Hg on a site of Ge in crystals with a gap, at the charge -2", "what_changes": "the host", "about": "These values are gathered from the members' own records, and the series may have further members that aren't given here. A pair of members is compared in the methods that have both. The methods disagree on it if two put it in opposite orders, each by more than any stated margin, and it's otherwise too close to tell if one is within that margin. Signs are counted likewise. A percentage is null where the mean size is within the margin. Agreement between methods doesn't show that they're right.", "quantities": [{"quantity": "the relaxation volume with the Fermi level tied to the valence band's edge, in Å³", "methods_and_checks": ["Plane-wave PAW DFT, from supercells' stresses, with each method on its own lattice. Against measurements, and as a share of their mean size, HSE06 missed the volumes of 12 dopants in Si, Ge, GaAs and diamond by 20% on average, the pressure shifts of 16 levels in Si, Ge, GaAs and InP by 19%, and the traceless dipoles of 6 defects in Si and diamond by 26%, with every clear sign right. Most of those levels' shifts are largely the band's own. No other host was checked, and so no oxide or nitride."], "members": [{"member": "germanium", "note": "This volume may depend on the supercell."}, {"member": "rutile GeO2", "HSE06": 19.4, "DD-r²SCAN": 18.7, "r²SCAN": 19.6}]}]}